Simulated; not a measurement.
{"formula": "Ba4HoPt3O12", "space_group": "C2/m", "property": "magnetic ground state among collinear orders", "method": {"name": "r²SCAN", "program": "our DFT code", "known_error": "On oxides and halides that come out as metals without a U in our tests, it told rightly whether a magnet has a net moment or is an antiferromagnet in 25 of 44, and gave moments to 32 of 38 that have no magnetic order. Its competing phases and elements may have used any of our builds. Put on one zero, their energies agreed within 0.13 meV per atom in nine of ten, but about one magnetic run in fifty ended in another state."}, "notes": ["The moments are spins alone, and a site's is that within a sphere whose radius is about 0.4 of its atom's shortest bond.", "A label such as Pt1 counts that element's sites, in the structure's order.", "The values with spin–orbit coupling rest on a further run, with no atom moved and the spins started along c. All the others leave it out. That run, and the one without it on the same k-points, are VASP's in r²SCAN, since our DFT code can't add it with our PAW files that hold 4f electrons in the core. VASP's hold them there too.", "Ho is calculated as trivalent, with its 4f electrons held in the core, so their moment and levels are left out. Its PAW file is pslibrary's, regenerated with an added f projector that was set by agreement with VASP.", "Without a U, r²SCAN can turn an insulating oxide or halide with moments into a metal.", "The ground state's values with spin–orbit coupling are our DFT code's without it, plus the changes that VASP finds in r²SCAN, since our DFT code can't add it with our PAW files that hold 4f electrons in the core.", "r²SCAN can give a metal moments that are too large, or that the real one lacks, and can choose the wrong order."], "caution": "Some of these results are doubtful; see the notes after them.", "structure": {"cell": {"a": 10.154, "b": 5.842, "c": 11.033, "beta": 113.18}, "sites": [["Ba", "4i", 0.1306, 0, 0.3719], ["Ba", "4i", 0.2768, 0, 0.8655], ["Ho", "2a", 0, 0, 0], ["Pt", "2d", 0, 0.5, 0.5], ["Pt", "4i", 0.4306, 0, 0.2331], ["O", "4i", 0.2346, 0, 0.0963], ["O", "4i", 0.3772, 0, 0.607], ["O", "8j", 0.0117, 0.2577, 0.8609], ["O", "8j", 0.1131, 0.2771, 0.6452]], "relaxed_in": "r²SCAN", "starting_structure": "a guess, made by putting other elements into another crystal's structure, and relaxing or resizing it with learned potentials"}, "values": {"magnetic_order_without_4f_moments": "ferromagnetic", "kind_of_order_is_decided_in_this_method": false, "net_moment_without_4f_moments_μB_per_formula_unit": 0.95, "magnetisation_without_4f_moments_T": 0.037, "site_moments_without_4f_moments_μB": {"Pt1": 0.06, "Pt2": 0.13, "O1": 0.06, "O2": 0.03, "O3": 0.05, "O4": 0.03}, "spin_polarisation_at_fermi_level_percent_without_4f_moments": -62, "with_spin_orbit": {"net_spin_moment_without_4f_moments_μB_per_formula_unit": 0.62}, "without_it_on_the_same_k_points": {"net_spin_moment_without_4f_moments_μB_per_formula_unit": 0.93}, "list_of_orders": [{"order": "parallel spins", "energy_meV_per_magnetic_atom": 0}, {"order": "no moments", "energy_meV_per_magnetic_atom": 6.5}]}, "ground_state": {"method": "r²SCAN", "program": "our DFT code", "energy_above_hull_meV_per_atom": 7}, "notes_on_the_results": {"notes": ["By their coarse meshes of k-points, the list's energies can be several meV off.", "The polarisation is averaged over about 0.1 eV, and is negative since it favours the minority spin.", "The magnetic order is undecided, since a rougher run with opposed spins, which are slight within the atomic spheres, ended near or below parallel spins and wasn't followed up. The values are for the lowest of the other states.", "No state is clearly lower than this one, of those found from seven collinear starts. The list's distances and energies, per magnetic atom, are from rougher runs with fewer k-points, on the structure relaxed from parallel spins. With the full k-points, and relaxed only where that promised a gain, the best other state lies 5.1 meV per magnetic atom higher. One rougher run, whose opposed spins are slight within the atomic spheres, ended 2.5 meV per magnetic atom above parallel spins, and isn't counted among the other states. So parallel spins may lead by less or not at all. The atoms that count as magnetic here are 2/3 of the Pt.", "The ground state's Fermi level lies about 0.2 eV below a gap of about 2.3 eV, with 1 hole between them for every 20 atoms. A functional without exact exchange, or a high symmetry, can spread out a carrier that the real crystal traps. The majority spin has a gap of 2.54 eV, with the Fermi level within 0.05 eV of its lower edge."]}}